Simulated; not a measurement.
{"series": "Diffusion of F as an interstitial, at charge 0, along grain boundaries of Si (diamond)", "what_changes": "the boundary", "about": "These values are gathered from the members' own records, and the series may have further members that aren't given here. A pair of members is compared in the methods that have both. The methods disagree on it if two put it in opposite orders, each by more than any stated margin, and it's otherwise too close to tell if one is within that margin. Signs are counted likewise. A percentage is null where the mean size is within the margin. Agreement between methods doesn't show that they're right.", "quantities": [{"quantity": "migration barrier in the easiest direction, in eV", "methods_and_checks": ["r²SCAN forms and saddles in the DFT code, from a learned potential's search, with the other methods as single points on those structures, scaled to their own lattices. They're at 0 K, with one defect in a small periodic cell. Each migration barrier counts from the lowest state in its own cell, so a boundary that binds the mover can have a higher one than the crystal and still carry more. A migration barrier leaves out the cost of forming the defect. A charged cell has no correction for its images. DD-PBE0 is a dielectric-dependent hybrid, whose share of exact exchange, 0.085, is one over r²SCAN's electronic permittivity of the host. Too few measurements could be compared to pass or fail our migration barriers in semiconductors. The mean error of r²SCAN was 1.39 eV for 5 activation energies of guests in polycrystalline Si, two of them of one guest (51% of their size, with 4 of ours too low). A dopant's measured one includes the cost of forming the defect that carries it, which a migration barrier doesn't. Counted instead from the dopant on its site, as we did only afterwards, As's two values are 30 and 33% too low."], "members": [{"member": "Σ3 (111)[1-10] symmetric tilt boundary", "note": "For F as an interstitial, at the boundary: in r²SCAN, HSE06, DD-PBE0 and PBEsol, its lowest form has an electron or hole that is spread over the host, so the defect's own charge there isn't the cell's, and its energy depends on the cell's size. For F as an interstitial, at the boundary: in DD-PBE0, the program doubts its electronic state at its lowest form.", "r²SCAN": 0.63, "HSE06": 0.48, "DD-PBE0": 0.6, "PBEsol": 0.77}, {"member": "Σ9 (221)[1-10] symmetric tilt boundary", "note": "For F as an interstitial, at the boundary: in r²SCAN, HSE06, DD-PBE0 and PBEsol, its highest point along [1-10] has an electron or hole that is spread over the host, so the defect's own charge there isn't the cell's, and its energy depends on the cell's size.", "r²SCAN": 0.3, "HSE06": 0.47, "DD-PBE0": 0.29, "PBEsol": 0.24}, {"member": "Σ5 (310)[001] symmetric tilt boundary", "r²SCAN": 0.76, "HSE06": 0.88, "DD-PBE0": 0.73, "PBEsol": 0.59}, {"member": "Σ5 (210)[001] symmetric tilt boundary", "r²SCAN": 0.45, "HSE06": 0.5, "DD-PBE0": 0.42, "PBEsol": 0.38}, {"member": "Σ3 (112)[1-10] symmetric tilt boundary", "note": "For F as an interstitial, at the boundary: in PBEsol, its lowest form has an electron or hole that is spread over the host, so the defect's own charge there isn't the cell's, and its energy depends on the cell's size.", "r²SCAN": 1.16, "HSE06": 1.24, "DD-PBE0": 1.02, "PBEsol": 0.82}], "agreement": {"margin": 0.05, "all methods": {"on_each_member's_sign": {"agree": 5, "disagree": 0}, "on_each_pair's_order": {"agree": 5, "disagree": 1, "too_close_to_tell": 4}}, "HSE06 against r²SCAN": {"on_each_member's_sign": {"agree": 5, "disagree": 0}, "on_each_pair's_order": {"agree": 7, "disagree": 0, "too_close_to_tell": 3}, "mean_difference": 0.054, "mean_absolute_difference_as_percent_of_the_mean_size": 17.3, "mean_absolute_difference_in_changes_between_members_as_percent_of_their_mean_size": 35.0}, "DD-PBE0 against r²SCAN": {"on_each_member's_sign": {"agree": 5, "disagree": 0}, "on_each_pair's_order": {"agree": 10, "disagree": 0}, "mean_difference": -0.048, "mean_absolute_difference_as_percent_of_the_mean_size": 7.3, "mean_absolute_difference_in_changes_between_members_as_percent_of_their_mean_size": 12.8}, "PBEsol against r²SCAN": {"on_each_member's_sign": {"agree": 5, "disagree": 0}, "on_each_pair's_order": {"agree": 8, "disagree": 1, "too_close_to_tell": 1}, "mean_difference": -0.1, "mean_absolute_difference_as_percent_of_the_mean_size": 23.6, "mean_absolute_difference_in_changes_between_members_as_percent_of_their_mean_size": 52.7}}}, {"quantity": "segregation energy of the lowest state, in eV (negative where it's bound)", "methods_and_checks": ["r²SCAN forms and saddles in the DFT code, from a learned potential's search, with the other methods as single points on those structures, scaled to their own lattices. They're at 0 K, with one defect in a small periodic cell. Each migration barrier counts from the lowest state in its own cell, so a boundary that binds the mover can have a higher one than the crystal and still carry more. A migration barrier leaves out the cost of forming the defect. A charged cell has no correction for its images. DD-PBE0 is a dielectric-dependent hybrid, whose share of exact exchange, 0.085, is one over r²SCAN's electronic permittivity of the host. Too few measurements could be compared to pass or fail our migration barriers in semiconductors. The mean error of r²SCAN was 1.39 eV for 5 activation energies of guests in polycrystalline Si, two of them of one guest (51% of their size, with 4 of ours too low). A dopant's measured one includes the cost of forming the defect that carries it, which a migration barrier doesn't. Counted instead from the dopant on its site, as we did only afterwards, As's two values are 30 and 33% too low."], "members": [{"member": "Σ3 (111)[1-10] symmetric tilt boundary", "note": "For F as an interstitial, at the boundary: in r²SCAN, HSE06, DD-PBE0 and PBEsol, its lowest form has an electron or hole that is spread over the host, so the defect's own charge there isn't the cell's, and its energy depends on the cell's size. For F as an interstitial, at the boundary: in DD-PBE0, the program doubts its electronic state at its lowest form. For F as an interstitial, in the perfect crystal: in r²SCAN, HSE06, DD-PBE0 and PBEsol, its lowest form has a filled level above the crystal's conduction edge, so the defect's own charge there may not be the cell's. For F as an interstitial, in the perfect crystal: in DD-PBE0, the program doubts its electronic state at its lowest form.", "r²SCAN": -0.27, "HSE06": -0.1, "DD-PBE0": -0.26, "PBEsol": -0.34}, {"member": "Σ9 (221)[1-10] symmetric tilt boundary", "note": "For F as an interstitial, at the boundary: in r²SCAN, HSE06, DD-PBE0 and PBEsol, its highest point along [1-10] has an electron or hole that is spread over the host, so the defect's own charge there isn't the cell's, and its energy depends on the cell's size. For F as an interstitial, in the perfect crystal: in r²SCAN, HSE06, DD-PBE0 and PBEsol, its lowest form has a filled level above the crystal's conduction edge, so the defect's own charge there may not be the cell's. For F as an interstitial, in the perfect crystal: in DD-PBE0, the program doubts its electronic state at its lowest form.", "r²SCAN": -0.7, "HSE06": -0.68, "DD-PBE0": -0.66, "PBEsol": -0.59}, {"member": "Σ5 (310)[001] symmetric tilt boundary", "note": "For F as an interstitial, in the perfect crystal: in r²SCAN, HSE06, DD-PBE0 and PBEsol, its lowest form has a filled level above the crystal's conduction edge, so the defect's own charge there may not be the cell's. For F as an interstitial, in the perfect crystal: in DD-PBE0, the program doubts its electronic state at its lowest form.", "r²SCAN": -0.77, "HSE06": -0.83, "DD-PBE0": -0.77, "PBEsol": -0.52}, {"member": "Σ5 (210)[001] symmetric tilt boundary", "note": "For F as an interstitial, in the perfect crystal: in r²SCAN, HSE06, DD-PBE0 and PBEsol, its lowest form has a filled level above the crystal's conduction edge, so the defect's own charge there may not be the cell's. For F as an interstitial, in the perfect crystal: in DD-PBE0, the program doubts its electronic state at its lowest form.", "r²SCAN": -0.64, "HSE06": -0.64, "DD-PBE0": -0.6, "PBEsol": -0.51}, {"member": "Σ3 (112)[1-10] symmetric tilt boundary", "note": "For F as an interstitial, at the boundary: in PBEsol, its lowest form has an electron or hole that is spread over the host, so the defect's own charge there isn't the cell's, and its energy depends on the cell's size. For F as an interstitial, in the perfect crystal: in r²SCAN, HSE06, DD-PBE0 and PBEsol, its lowest form has a filled level above the crystal's conduction edge, so the defect's own charge there may not be the cell's. For F as an interstitial, in the perfect crystal: in DD-PBE0, the program doubts its electronic state at its lowest form.", "r²SCAN": -1.27, "HSE06": -1.26, "DD-PBE0": -1.16, "PBEsol": -0.84}], "agreement": {"margin": 0.05, "all methods": {"on_each_member's_sign": {"agree": 5, "disagree": 0}, "on_each_pair's_order": {"agree": 7, "disagree": 1, "too_close_to_tell": 2}}, "HSE06 against r²SCAN": {"on_each_member's_sign": {"agree": 5, "disagree": 0}, "on_each_pair's_order": {"agree": 9, "disagree": 0, "too_close_to_tell": 1}, "mean_difference": 0.028, "mean_absolute_difference_as_percent_of_the_mean_size": 7.1, "mean_absolute_difference_in_changes_between_members_as_percent_of_their_mean_size": 22.5}, "DD-PBE0 against r²SCAN": {"on_each_member's_sign": {"agree": 5, "disagree": 0}, "on_each_pair's_order": {"agree": 10, "disagree": 0}, "mean_difference": 0.04, "mean_absolute_difference_as_percent_of_the_mean_size": 5.5, "mean_absolute_difference_in_changes_between_members_as_percent_of_their_mean_size": 11.7}, "PBEsol against r²SCAN": {"on_each_member's_sign": {"agree": 5, "disagree": 0}, "on_each_pair's_order": {"agree": 8, "disagree": 1, "too_close_to_tell": 1}, "mean_difference": 0.17, "mean_absolute_difference_as_percent_of_the_mean_size": 27.1, "mean_absolute_difference_in_changes_between_members_as_percent_of_their_mean_size": 53.5}}}, {"quantity": "migration barrier in the easiest direction less the perfect crystal's, in eV", "methods_and_checks": ["r²SCAN forms and saddles in the DFT code, from a learned potential's search, with the other methods as single points on those structures, scaled to their own lattices. They're at 0 K, with one defect in a small periodic cell. Each migration barrier counts from the lowest state in its own cell, so a boundary that binds the mover can have a higher one than the crystal and still carry more. A migration barrier leaves out the cost of forming the defect. A charged cell has no correction for its images. DD-PBE0 is a dielectric-dependent hybrid, whose share of exact exchange, 0.085, is one over r²SCAN's electronic permittivity of the host. Too few measurements could be compared to pass or fail our migration barriers in semiconductors. The mean error of r²SCAN was 1.39 eV for 5 activation energies of guests in polycrystalline Si, two of them of one guest (51% of their size, with 4 of ours too low). A dopant's measured one includes the cost of forming the defect that carries it, which a migration barrier doesn't. Counted instead from the dopant on its site, as we did only afterwards, As's two values are 30 and 33% too low."], "members": [{"member": "Σ3 (111)[1-10] symmetric tilt boundary", "note": "For F as an interstitial, at the boundary: in r²SCAN, HSE06, DD-PBE0 and PBEsol, its lowest form has an electron or hole that is spread over the host, so the defect's own charge there isn't the cell's, and its energy depends on the cell's size. For F as an interstitial, at the boundary: in DD-PBE0, the program doubts its electronic state at its lowest form. For F as an interstitial, in the perfect crystal: in r²SCAN, HSE06, DD-PBE0 and PBEsol, its lowest form has a filled level above the crystal's conduction edge, so the defect's own charge there may not be the cell's. For F as an interstitial, in the perfect crystal: in DD-PBE0, the program doubts its electronic state at its lowest form.", "r²SCAN": -0.14, "HSE06": -0.3, "DD-PBE0": -0.12, "PBEsol": -0.03}, {"member": "Σ9 (221)[1-10] symmetric tilt boundary", "note": "For F as an interstitial, at the boundary: in r²SCAN, HSE06, DD-PBE0 and PBEsol, its highest point along [1-10] has an electron or hole that is spread over the host, so the defect's own charge there isn't the cell's, and its energy depends on the cell's size. For F as an interstitial, in the perfect crystal: in r²SCAN, HSE06, DD-PBE0 and PBEsol, its lowest form has a filled level above the crystal's conduction edge, so the defect's own charge there may not be the cell's. For F as an interstitial, in the perfect crystal: in DD-PBE0, the program doubts its electronic state at its lowest form.", "r²SCAN": -0.47, "HSE06": -0.3, "DD-PBE0": -0.43, "PBEsol": -0.57}, {"member": "Σ5 (310)[001] symmetric tilt boundary", "note": "For F as an interstitial, in the perfect crystal: in r²SCAN, HSE06, DD-PBE0 and PBEsol, its lowest form has a filled level above the crystal's conduction edge, so the defect's own charge there may not be the cell's. For F as an interstitial, in the perfect crystal: in DD-PBE0, the program doubts its electronic state at its lowest form.", "r²SCAN": -0.01, "HSE06": 0.11, "DD-PBE0": 0.01, "PBEsol": -0.22}, {"member": "Σ5 (210)[001] symmetric tilt boundary", "note": "For F as an interstitial, in the perfect crystal: in r²SCAN, HSE06, DD-PBE0 and PBEsol, its lowest form has a filled level above the crystal's conduction edge, so the defect's own charge there may not be the cell's. For F as an interstitial, in the perfect crystal: in DD-PBE0, the program doubts its electronic state at its lowest form.", "r²SCAN": -0.32, "HSE06": -0.28, "DD-PBE0": -0.3, "PBEsol": -0.43}, {"member": "Σ3 (112)[1-10] symmetric tilt boundary", "note": "For F as an interstitial, at the boundary: in PBEsol, its lowest form has an electron or hole that is spread over the host, so the defect's own charge there isn't the cell's, and its energy depends on the cell's size. For F as an interstitial, in the perfect crystal: in r²SCAN, HSE06, DD-PBE0 and PBEsol, its lowest form has a filled level above the crystal's conduction edge, so the defect's own charge there may not be the cell's. For F as an interstitial, in the perfect crystal: in DD-PBE0, the program doubts its electronic state at its lowest form.", "r²SCAN": 0.39, "HSE06": 0.47, "DD-PBE0": 0.3, "PBEsol": 0.01}], "agreement": {"margin": 0.05, "all methods": {"on_each_member's_sign": {"agree": 2, "disagree": 1, "too_close_to_tell": 2}, "on_each_pair's_order": {"agree": 5, "disagree": 1, "too_close_to_tell": 4}}, "HSE06 against r²SCAN": {"on_each_member's_sign": {"agree": 4, "disagree": 0, "too_close_to_tell": 1}, "on_each_pair's_order": {"agree": 7, "disagree": 0, "too_close_to_tell": 3}, "mean_difference": 0.05, "mean_absolute_difference_as_percent_of_the_mean_size": 42.9, "mean_absolute_difference_in_changes_between_members_as_percent_of_their_mean_size": 36.5}, "DD-PBE0 against r²SCAN": {"on_each_member's_sign": {"agree": 4, "disagree": 0, "too_close_to_tell": 1}, "on_each_pair's_order": {"agree": 10, "disagree": 0}, "mean_difference": 0.002, "mean_absolute_difference_as_percent_of_the_mean_size": 14.3, "mean_absolute_difference_in_changes_between_members_as_percent_of_their_mean_size": 12.8}, "PBEsol against r²SCAN": {"on_each_member's_sign": {"agree": 2, "disagree": 0, "too_close_to_tell": 3}, "on_each_pair's_order": {"agree": 8, "disagree": 1, "too_close_to_tell": 1}, "mean_difference": -0.138, "mean_absolute_difference_as_percent_of_the_mean_size": 68.4, "mean_absolute_difference_in_changes_between_members_as_percent_of_their_mean_size": 53.7}}}, {"quantity": "activation energy of that mover's dilute flux in the easiest direction less the perfect crystal's, in eV (with the segregation energy counted)", "methods_and_checks": ["r²SCAN forms and saddles in the DFT code, from a learned potential's search, with the other methods as single points on those structures, scaled to their own lattices. They're at 0 K, with one defect in a small periodic cell. Each migration barrier counts from the lowest state in its own cell, so a boundary that binds the mover can have a higher one than the crystal and still carry more. A migration barrier leaves out the cost of forming the defect. A charged cell has no correction for its images. DD-PBE0 is a dielectric-dependent hybrid, whose share of exact exchange, 0.085, is one over r²SCAN's electronic permittivity of the host. Too few measurements could be compared to pass or fail our migration barriers in semiconductors. The mean error of r²SCAN was 1.39 eV for 5 activation energies of guests in polycrystalline Si, two of them of one guest (51% of their size, with 4 of ours too low). A dopant's measured one includes the cost of forming the defect that carries it, which a migration barrier doesn't. Counted instead from the dopant on its site, as we did only afterwards, As's two values are 30 and 33% too low."], "members": [{"member": "Σ3 (111)[1-10] symmetric tilt boundary", "note": "For F as an interstitial, at the boundary: in r²SCAN, HSE06, DD-PBE0 and PBEsol, its lowest form has an electron or hole that is spread over the host, so the defect's own charge there isn't the cell's, and its energy depends on the cell's size. For F as an interstitial, at the boundary: in DD-PBE0, the program doubts its electronic state at its lowest form. For F as an interstitial, in the perfect crystal: in r²SCAN, HSE06, DD-PBE0 and PBEsol, its lowest form has a filled level above the crystal's conduction edge, so the defect's own charge there may not be the cell's. For F as an interstitial, in the perfect crystal: in DD-PBE0, the program doubts its electronic state at its lowest form.", "r²SCAN": -0.41, "HSE06": -0.4, "DD-PBE0": -0.38, "PBEsol": -0.38}, {"member": "Σ9 (221)[1-10] symmetric tilt boundary", "note": "For F as an interstitial, at the boundary: in r²SCAN, HSE06, DD-PBE0 and PBEsol, its highest point along [1-10] has an electron or hole that is spread over the host, so the defect's own charge there isn't the cell's, and its energy depends on the cell's size. For F as an interstitial, in the perfect crystal: in r²SCAN, HSE06, DD-PBE0 and PBEsol, its lowest form has a filled level above the crystal's conduction edge, so the defect's own charge there may not be the cell's. For F as an interstitial, in the perfect crystal: in DD-PBE0, the program doubts its electronic state at its lowest form.", "r²SCAN": -1.17, "HSE06": -0.98, "DD-PBE0": -1.09, "PBEsol": -1.17}, {"member": "Σ5 (310)[001] symmetric tilt boundary", "note": "For F as an interstitial, in the perfect crystal: in r²SCAN, HSE06, DD-PBE0 and PBEsol, its lowest form has a filled level above the crystal's conduction edge, so the defect's own charge there may not be the cell's. For F as an interstitial, in the perfect crystal: in DD-PBE0, the program doubts its electronic state at its lowest form.", "r²SCAN": -0.79, "HSE06": -0.72, "DD-PBE0": -0.75, "PBEsol": -0.74}, {"member": "Σ5 (210)[001] symmetric tilt boundary", "note": "For F as an interstitial, in the perfect crystal: in r²SCAN, HSE06, DD-PBE0 and PBEsol, its lowest form has a filled level above the crystal's conduction edge, so the defect's own charge there may not be the cell's. For F as an interstitial, in the perfect crystal: in DD-PBE0, the program doubts its electronic state at its lowest form.", "r²SCAN": -0.95, "HSE06": -0.92, "DD-PBE0": -0.91, "PBEsol": -0.94}, {"member": "Σ3 (112)[1-10] symmetric tilt boundary", "note": "For F as an interstitial, at the boundary: in PBEsol, its lowest form has an electron or hole that is spread over the host, so the defect's own charge there isn't the cell's, and its energy depends on the cell's size. For F as an interstitial, in the perfect crystal: in r²SCAN, HSE06, DD-PBE0 and PBEsol, its lowest form has a filled level above the crystal's conduction edge, so the defect's own charge there may not be the cell's. For F as an interstitial, in the perfect crystal: in DD-PBE0, the program doubts its electronic state at its lowest form.", "r²SCAN": -0.88, "HSE06": -0.79, "DD-PBE0": -0.86, "PBEsol": -0.83}], "agreement": {"margin": 0.05, "all methods": {"on_each_member's_sign": {"agree": 5, "disagree": 0}, "on_each_pair's_order": {"agree": 9, "disagree": 0, "too_close_to_tell": 1}}, "HSE06 against r²SCAN": {"on_each_member's_sign": {"agree": 5, "disagree": 0}, "on_each_pair's_order": {"agree": 10, "disagree": 0}, "mean_difference": 0.078, "mean_absolute_difference_as_percent_of_the_mean_size": 9.3, "mean_absolute_difference_in_changes_between_members_as_percent_of_their_mean_size": 25.0}, "DD-PBE0 against r²SCAN": {"on_each_member's_sign": {"agree": 5, "disagree": 0}, "on_each_pair's_order": {"agree": 9, "disagree": 0, "too_close_to_tell": 1}, "mean_difference": 0.042, "mean_absolute_difference_as_percent_of_the_mean_size": 5.0, "mean_absolute_difference_in_changes_between_members_as_percent_of_their_mean_size": 7.7}, "PBEsol against r²SCAN": {"on_each_member's_sign": {"agree": 5, "disagree": 0}, "on_each_pair's_order": {"agree": 10, "disagree": 0}, "mean_difference": 0.028, "mean_absolute_difference_as_percent_of_the_mean_size": 3.3, "mean_absolute_difference_in_changes_between_members_as_percent_of_their_mean_size": 8.3}}}]}